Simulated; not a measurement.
{"series": "Thermal ALD on Ir(111) from IrCp(CO)2", "what_changes": "the co-reactant", "about": "These values are gathered from the members' own records, and the series may have further members that aren't given here. A pair of members is compared in the methods that have both. The methods disagree on it if two put it in opposite orders, each by more than any stated margin, and it's otherwise too close to tell if one is within that margin. Signs are counted likewise. A percentage is null where the mean size is within the margin. Agreement between methods doesn't show that they're right.", "quantities": [{"quantity": "the lowest temperature at which the film grows, limited or not, in K", "methods_and_checks": ["Our own mean-field simulations of thermal ALD on one face of the film, every 25 °C from 50 to 650 °C, with rate constants from plane-wave DFT: rev-vdW-DF2's structures and vibrations, and each functional's single points. Doses are 10 Pa of the precursor for 2 s and 100 Pa of each co-reactant for 10 s. optB88-vdW is close kin to rev-vdW-DF2, and RPBE has no dispersion, which can give a molecule a false barrier to landing. The model has only the film's own surface and buries free carbon only where a quantity says so, so it can miss the decomposition that ends a real window. It assumes that by-products never return, so that an uphill cycle can run, that a dose of Si or B limits itself, and that just one layer of a compound film can react in a cycle, and mixes freely. It also assumes that H and a co-reactant's own species don't crowd the precursor's, though in DFT's layers they do. Many windows rest on that, so a note gives rev-vdW-DF2's value with shared crowding where it differs. Each cycle has its own list of steps, whose choice can change a carbon-bearing precursor's growth hundreds of times, and decide whether there is any. A full layer can jam, since a step's products need their whole size in it, which can give a false lack of growth. Growth can be very sensitive to those sizes: making one residue 7% smaller cut one cycle's a hundredfold, and giving fragments that differ only in H their own sizes, in place of one, moved some onsets by over 200 K, in several functionals alike. Growth counts as the film's where it's near its composition, the precursor doesn't go on depositing with its residues, and no one foreign solid stays favoured, with over one atom a nm² of its foreign elements on the face, through all the doses (in unlimited growth, the precursor's) of the last cycle, or of most of the last ones where they swing. One usually is after some dose, so a real film may be impure. Growth doesn't count as self-limited where a longer dose of the precursor, or of a co-reactant with Al or Zn, was found to raise the deposit steeply, to several layers. All four functionals put every checked deposition from a halide, a carbonyl or RuO4 too far uphill, by about half of its enthalpy's mean size, so a lack of growth, or etching, may be false even where they agree. This model missed our pass mark against published processes (70% of each outcome right, and temperatures within 50 K, better than guessing their median and 75% in order). So did an earlier version, whose cases guided its changes. It ran at its own doses, on flat faces, and is fitted to no case, but wasn't built blind to any. Growth counted, self-limited or not, at any temperature that the paper tried, unless one foreign solid stayed favoured. The figures are rev-vdW-DF2's. Its new cases are too few for a pass. Of 6 processes that grew the metal, it grew it in 3, but all of those are just old cases with one more dose. In 6 that grew an oxide or a nitride, it grew no metal, but nothing else either. For 7 precursors, its temperatures of decomposition were a mean 219 K from the published ones (42% of the absolute temperature; +162 K with its sign), or 120 K (23%; +40 K) if their carbon can become graphite, against 85 K for guessing their median. Many of the published ones are only upper bounds, and one is disputed. On the old cases, which are no test of the changes, it grew the metal in 19 of the 24 that did (RPBE in 4, and rev-vdW-DF2 in 2 if every adsorbate crowds every other), and wrongly in 3 of the 11 that didn't. It was off by 78 K (16%; +58 K) in 18 lowest reported temperatures of growth, against 47 K for guessing, and by 267 K (50%; +255 K) in 8 of decomposition, or 126 K (24%; +37 K) with graphite, against 86 K. Temperatures outside 50 to 650 °C count as those ends, and without graphite 9 of the 15 precursors didn't decompose below 650 °C. Most of the processes that grew the metal burn the ligands of Ru, Rh or Ir, and none confirms the model's growth from a chloride, or of a silicide or an aluminide. The model also missed our pass mark on published processes for Co, Cu, Ni, Pt, W and four nitrides, with no silicide or aluminide among them. They were listed beforehand, but the model was then changed after runs on closely related cycles, and a few weren't calculated. In rev-vdW-DF2 it grew the metal in 13 of 15 that did (7 if every adsorbate crowds every other, and 4 in RPBE), though two of those were only a Cu precursor's own decomposition. The count stayed at 13 until more of nitrogen's steps were added, which made it 14, but that came after these results had been seen, so the gain is no test. It grew the metal in just 2 of 12 more that had been set aside as poorer tests. It grew a conducting nitride in 2 of 10 that did, and only from 450 °C. Of 28 that gave an oxide, another nitride or nothing, it wrongly grew the conductor in 11 (4 with that crowding), and nothing in 14. With O₂ or O₃ as the only co-reactant, all 12 processes of Co, Cu, Ni and W really gave oxides, but it gave the metal in 7. It was off by a mean 122 K (23% of the absolute temperature; +89 K with its sign) in 11 lowest reported temperatures of growth, most of all on the nitrides, against 79 K for guessing their median. In 11 temperatures of decomposition, many only bounds and none on Cu or Ni, it was off by 264 K (51%; +264 K), or 135 K (26%; +84 K) with graphite, against 66 K. Those figures count as 650 °C the 2 that didn't grow below that, and the 7 that didn't decompose (1 with graphite)."], "members": [{"member": "(CH3)2NNH2", "note": "None up to 923 K in rev-vdW-DF2, r²SCAN+rVV10 and optB88-vdW. With shared crowding, 748 K. The cycles already deposit from 773 K in rev-vdW-DF2 (solid C), 798 K in r²SCAN+rVV10 (solid C), 748 K in optB88-vdW (solid C) and 648 K in RPBE (solid C), and only the favouring of that solid keeps this from counting. How much of it would form wasn't calculated. As the precursor lands, a ligand already lets go of much of its hold on the metal, so its binding includes that, and its first barriers aren't those of the whole molecule. Whether a search finds such a form is partly chance, and can make similar precursors' binding differ by over 2 eV. The precursor's carbon has no sink in the model's main runs, so any that stays shuts the face, and limits the growth by assumption. A lack of deposition by the precursor alone, or a window's upper end, is therefore no sign that it's stable. In the other limit, if its carbon can also become graphite with no barrier, which may be too easy, the precursor alone first goes on depositing at 450 °C in rev-vdW-DF2. Only bare C atoms and chains become graphite, so any other fragments can jam the face, and delay that by over 100 K. ", "RPBE": 673.0}, {"member": "(CH3)3CNH2", "note": "None up to 923 K in rev-vdW-DF2, r²SCAN+rVV10, optB88-vdW and RPBE. The cycles already deposit from 898 K in RPBE (solid C), and only the favouring of that solid keeps this from counting. How much of it would form wasn't calculated. As the precursor lands, a ligand already lets go of much of its hold on the metal, so its binding includes that, and its first barriers aren't those of the whole molecule. Whether a search finds such a form is partly chance, and can make similar precursors' binding differ by over 2 eV. The precursor's carbon has no sink in the model's main runs, so any that stays shuts the face, and limits the growth by assumption. A lack of deposition by the precursor alone, or a window's upper end, is therefore no sign that it's stable. In the other limit, if its carbon can also become graphite with no barrier, which may be too easy, the precursor alone first goes on depositing at 450 °C in rev-vdW-DF2. Only bare C atoms and chains become graphite, so any other fragments can jam the face, and delay that by over 100 K."}, {"member": "CH3CH(CH3)OH", "note": "None up to 923 K in rev-vdW-DF2, r²SCAN+rVV10, optB88-vdW and RPBE. The cycles already deposit from 898 K in RPBE (solid C), and only the favouring of that solid keeps this from counting. How much of it would form wasn't calculated. As the precursor lands, a ligand already lets go of much of its hold on the metal, so its binding includes that, and its first barriers aren't those of the whole molecule. Whether a search finds such a form is partly chance, and can make similar precursors' binding differ by over 2 eV. The precursor's carbon has no sink in the model's main runs, so any that stays shuts the face, and limits the growth by assumption. A lack of deposition by the precursor alone, or a window's upper end, is therefore no sign that it's stable. In the other limit, if its carbon can also become graphite with no barrier, which may be too easy, the precursor alone first goes on depositing at 450 °C in rev-vdW-DF2. Only bare C atoms and chains become graphite, so any other fragments can jam the face, and delay that by over 100 K."}, {"member": "CH3CH2I and then H2", "note": "None up to 923 K in rev-vdW-DF2. The cycles already deposit from 623 K in rev-vdW-DF2 (solid C), 648 K in optB88-vdW (solid C) and 623 K in RPBE (solid C), and only the favouring of that solid keeps this from counting. How much of it would form wasn't calculated. As the precursor lands, a ligand already lets go of much of its hold on the metal, so its binding includes that, and its first barriers aren't those of the whole molecule. Whether a search finds such a form is partly chance, and can make similar precursors' binding differ by over 2 eV. The precursor's carbon has no sink in the model's main runs, so any that stays shuts the face, and limits the growth by assumption. A lack of deposition by the precursor alone, or a window's upper end, is therefore no sign that it's stable. In the other limit, if its carbon can also become graphite with no barrier, which may be too easy, the precursor alone first goes on depositing at 450 °C in rev-vdW-DF2. Only bare C atoms and chains become graphite, so any other fragments can jam the face, and delay that by over 100 K. Such swings need the model's uniform layer, and may not be real.", "r²SCAN+rVV10": 573.0, "optB88-vdW": 923.0, "RPBE": 823.0}, {"member": "CH3CH2OH", "note": "None up to 923 K in rev-vdW-DF2, r²SCAN+rVV10, optB88-vdW and RPBE. The cycles already deposit from 923 K in optB88-vdW (solid C) and 873 K in RPBE (solid C), and only the favouring of that solid keeps this from counting. How much of it would form wasn't calculated. As the precursor lands, a ligand already lets go of much of its hold on the metal, so its binding includes that, and its first barriers aren't those of the whole molecule. Whether a search finds such a form is partly chance, and can make similar precursors' binding differ by over 2 eV. The precursor's carbon has no sink in the model's main runs, so any that stays shuts the face, and limits the growth by assumption. A lack of deposition by the precursor alone, or a window's upper end, is therefore no sign that it's stable. In the other limit, if its carbon can also become graphite with no barrier, which may be too easy, the precursor alone first goes on depositing at 450 °C in rev-vdW-DF2. Only bare C atoms and chains become graphite, so any other fragments can jam the face, and delay that by over 100 K."}, {"member": "CH3OH", "note": "None up to 923 K in rev-vdW-DF2, r²SCAN+rVV10, optB88-vdW and RPBE. The cycles already deposit from 898 K in optB88-vdW (solid C) and 848 K in RPBE (solid C), and only the favouring of that solid keeps this from counting. How much of it would form wasn't calculated. As the precursor lands, a ligand already lets go of much of its hold on the metal, so its binding includes that, and its first barriers aren't those of the whole molecule. Whether a search finds such a form is partly chance, and can make similar precursors' binding differ by over 2 eV. The precursor's carbon has no sink in the model's main runs, so any that stays shuts the face, and limits the growth by assumption. A lack of deposition by the precursor alone, or a window's upper end, is therefore no sign that it's stable. In the other limit, if its carbon can also become graphite with no barrier, which may be too easy, the precursor alone first goes on depositing at 450 °C in rev-vdW-DF2. Only bare C atoms and chains become graphite, so any other fragments can jam the face, and delay that by over 100 K."}, {"member": "H2", "note": "None up to 923 K in rev-vdW-DF2. The cycles already deposit from 623 K in rev-vdW-DF2 (solid C), 623 K in optB88-vdW (solid C) and 648 K in RPBE (solid C), and only the favouring of that solid keeps this from counting. How much of it would form wasn't calculated. As the precursor lands, a ligand already lets go of much of its hold on the metal, so its binding includes that, and its first barriers aren't those of the whole molecule. Whether a search finds such a form is partly chance, and can make similar precursors' binding differ by over 2 eV. The precursor's carbon has no sink in the model's main runs, so any that stays shuts the face, and limits the growth by assumption. A lack of deposition by the precursor alone, or a window's upper end, is therefore no sign that it's stable. In the other limit, if its carbon can also become graphite with no barrier, which may be too easy, the precursor alone first goes on depositing at 450 °C in rev-vdW-DF2. Only bare C atoms and chains become graphite, so any other fragments can jam the face, and delay that by over 100 K. Such swings need the model's uniform layer, and may not be real.", "r²SCAN+rVV10": 498.0, "optB88-vdW": 923.0, "RPBE": 823.0}, {"member": "H2O", "note": "With shared crowding, 773 K. The cycles already deposit from 723 K in optB88-vdW (solid C) and 723 K in RPBE (solid C), and only the favouring of that solid keeps this from counting. How much of it would form wasn't calculated. At 450 °C rev-vdW-DF2 favours solid C after IrCp(CO)2, by 1.30 eV an atom. The model keeps such atoms on top, for another dose to remove, so a real film may be less pure, or that solid. As the precursor lands, a ligand already lets go of much of its hold on the metal, so its binding includes that, and its first barriers aren't those of the whole molecule. Whether a search finds such a form is partly chance, and can make similar precursors' binding differ by over 2 eV. The precursor's carbon has no sink in the model's main runs, so any that stays shuts the face, and limits the growth by assumption. A lack of deposition by the precursor alone, or a window's upper end, is therefore no sign that it's stable. In the other limit, if its carbon can also become graphite with no barrier, which may be too easy, the precursor alone first goes on depositing at 450 °C in rev-vdW-DF2. Only bare C atoms and chains become graphite, so any other fragments can jam the face, and delay that by over 100 K.", "rev-vdW-DF2": 723.0, "r²SCAN+rVV10": 748.0, "optB88-vdW": 748.0, "RPBE": 898.0}, {"member": "H2O2", "note": "None up to 923 K in RPBE. With shared crowding, none. At 325 °C rev-vdW-DF2 favours solid C after IrCp(CO)2, by 1.13 eV an atom; and IrO2 after H2O2, by 0.42 eV an atom. The model keeps such atoms on top, for another dose to remove, so a real film may be less pure, or that solid. As the precursor lands, a ligand already lets go of much of its hold on the metal, so its binding includes that, and its first barriers aren't those of the whole molecule. Whether a search finds such a form is partly chance, and can make similar precursors' binding differ by over 2 eV. The precursor's carbon has no sink in the model's main runs, so any that stays shuts the face, and limits the growth by assumption. A lack of deposition by the precursor alone, or a window's upper end, is therefore no sign that it's stable. In the other limit, if its carbon can also become graphite with no barrier, which may be too easy, the precursor alone first goes on depositing at 450 °C in rev-vdW-DF2. Only bare C atoms and chains become graphite, so any other fragments can jam the face, and delay that by over 100 K. IrO2 or IrO3 leaves as fast as its vapour pressure in the model allows at 325 to 600 and 650 °C in rev-vdW-DF2; 500 to 650 °C in r²SCAN+rVV10; 325 to 650 °C in optB88-vdW. That rate is an upper bound, and the pressure can be several powers of ten off, so any etching, onset or end of growth there is unsure. Up to 400 °C the film is etched as IrO3 in only some functionals (400 °C in rev-vdW-DF2; 100 to 400 °C in RPBE), so that may be their error. At 100 °C that gas's vapour pressure is about 1e-16 Pa in rev-vdW-DF2, 1e-25 Pa in r²SCAN+rVV10, 1e-17 Pa in optB88-vdW and 1e3 Pa in RPBE.", "rev-vdW-DF2": 548.0, "r²SCAN+rVV10": 573.0, "optB88-vdW": 573.0}, {"member": "HCHO", "note": "None up to 923 K in rev-vdW-DF2, r²SCAN+rVV10, optB88-vdW and RPBE. The cycles already deposit from 923 K in optB88-vdW (solid C) and 723 K in RPBE (solid C), and only the favouring of that solid keeps this from counting. How much of it would form wasn't calculated. As the precursor lands, a ligand already lets go of much of its hold on the metal, so its binding includes that, and its first barriers aren't those of the whole molecule. Whether a search finds such a form is partly chance, and can make similar precursors' binding differ by over 2 eV. The precursor's carbon has no sink in the model's main runs, so any that stays shuts the face, and limits the growth by assumption. A lack of deposition by the precursor alone, or a window's upper end, is therefore no sign that it's stable. In the other limit, if its carbon can also become graphite with no barrier, which may be too easy, the precursor alone first goes on depositing at 450 °C in rev-vdW-DF2. Only bare C atoms and chains become graphite, so any other fragments can jam the face, and delay that by over 100 K."}, {"member": "HCOOH", "note": "None up to 923 K in RPBE. With shared crowding, 773 K. The cycles already deposit from 748 K in RPBE (solid C), and only the favouring of that solid keeps this from counting. How much of it would form wasn't calculated. At 525 °C, in most or all of the last cycles, rev-vdW-DF2 favours solid C after IrCp(CO)2, by 1.23 eV an atom. The model keeps such atoms on top, for another dose to remove, so a real film may be less pure, or that solid. As the precursor lands, a ligand already lets go of much of its hold on the metal, so its binding includes that, and its first barriers aren't those of the whole molecule. Whether a search finds such a form is partly chance, and can make similar precursors' binding differ by over 2 eV. The precursor's carbon has no sink in the model's main runs, so any that stays shuts the face, and limits the growth by assumption. A lack of deposition by the precursor alone, or a window's upper end, is therefore no sign that it's stable. In the other limit, if its carbon can also become graphite with no barrier, which may be too easy, the precursor alone first goes on depositing at 450 °C in rev-vdW-DF2. Only bare C atoms and chains become graphite, so any other fragments can jam the face, and delay that by over 100 K. At 525 °C in rev-vdW-DF2 the cycles don't settle, but swing, and their mean is given. Such swings need the model's uniform layer, and may not be real.", "rev-vdW-DF2": 798.0, "r²SCAN+rVV10": 823.0, "optB88-vdW": 773.0}, {"member": "HI and then H2", "note": "None up to 923 K in rev-vdW-DF2. With shared crowding, 823 K. The cycles already deposit from 623 K in rev-vdW-DF2 (solid C), 623 K in optB88-vdW (solid C) and 623 K in RPBE (solid C), and only the favouring of that solid keeps this from counting. How much of it would form wasn't calculated. As the precursor lands, a ligand already lets go of much of its hold on the metal, so its binding includes that, and its first barriers aren't those of the whole molecule. Whether a search finds such a form is partly chance, and can make similar precursors' binding differ by over 2 eV. The precursor's carbon has no sink in the model's main runs, so any that stays shuts the face, and limits the growth by assumption. A lack of deposition by the precursor alone, or a window's upper end, is therefore no sign that it's stable. In the other limit, if its carbon can also become graphite with no barrier, which may be too easy, the precursor alone first goes on depositing at 450 °C in rev-vdW-DF2. Only bare C atoms and chains become graphite, so any other fragments can jam the face, and delay that by over 100 K. Such swings need the model's uniform layer, and may not be real.", "r²SCAN+rVV10": 498.0, "optB88-vdW": 923.0, "RPBE": 798.0}, {"member": "N2H4", "note": "With shared crowding, 798 K. The cycles already deposit from 648 K in RPBE (solid C), and only the favouring of that solid keeps this from counting. How much of it would form wasn't calculated. At 425 °C rev-vdW-DF2 favours solid C after IrCp(CO)2, by 1.33 eV an atom. The model keeps such atoms on top, for another dose to remove, so a real film may be less pure, or that solid. As the precursor lands, a ligand already lets go of much of its hold on the metal, so its binding includes that, and its first barriers aren't those of the whole molecule. Whether a search finds such a form is partly chance, and can make similar precursors' binding differ by over 2 eV. The precursor's carbon has no sink in the model's main runs, so any that stays shuts the face, and limits the growth by assumption. A lack of deposition by the precursor alone, or a window's upper end, is therefore no sign that it's stable. In the other limit, if its carbon can also become graphite with no barrier, which may be too easy, the precursor alone first goes on depositing at 450 °C in rev-vdW-DF2. Only bare C atoms and chains become graphite, so any other fragments can jam the face, and delay that by over 100 K. Near or below the simulated amounts of NH*, DFT's layers rebuild the face or react, so their saturation is unsure, and a real face may go on reacting.", "rev-vdW-DF2": 698.0, "r²SCAN+rVV10": 673.0, "optB88-vdW": 698.0, "RPBE": 673.0}, {"member": "N2O", "note": "With shared crowding, none. The cycles already deposit from 548 K in rev-vdW-DF2 (solid C), 573 K in r²SCAN+rVV10 (solid C), 548 K in optB88-vdW (solid C) and 623 K in RPBE (solid C), and only the favouring of that solid keeps this from counting. How much of it would form wasn't calculated. At 375 °C rev-vdW-DF2 favours solid C after IrCp(CO)2, by 1.12 eV an atom; and IrO2 after N2O, by 0.14 eV an atom. The model keeps such atoms on top, for another dose to remove, so a real film may be less pure, or that solid. As the precursor lands, a ligand already lets go of much of its hold on the metal, so its binding includes that, and its first barriers aren't those of the whole molecule. Whether a search finds such a form is partly chance, and can make similar precursors' binding differ by over 2 eV. The precursor's carbon has no sink in the model's main runs, so any that stays shuts the face, and limits the growth by assumption. A lack of deposition by the precursor alone, or a window's upper end, is therefore no sign that it's stable. In the other limit, if its carbon can also become graphite with no barrier, which may be too easy, the precursor alone first goes on depositing at 450 °C in rev-vdW-DF2. Only bare C atoms and chains become graphite, so any other fragments can jam the face, and delay that by over 100 K. IrO3 leaves as fast as its vapour pressure in the model allows at 350 to 400 °C in rev-vdW-DF2; 500 to 625 °C in r²SCAN+rVV10; 350 to 475 °C in optB88-vdW. That rate is an upper bound, and the pressure can be several powers of ten off, so any etching, onset or end of growth there is unsure.", "rev-vdW-DF2": 598.0, "r²SCAN+rVV10": 623.0, "optB88-vdW": 598.0, "RPBE": 673.0}, {"member": "NH3", "note": "With shared crowding, 798 K. The cycles already deposit from 698 K in RPBE (solid C), and only the favouring of that solid keeps this from counting. How much of it would form wasn't calculated. At 475 °C rev-vdW-DF2 favours solid C after IrCp(CO)2, by 1.36 eV an atom. The model keeps such atoms on top, for another dose to remove, so a real film may be less pure, or that solid. As the precursor lands, a ligand already lets go of much of its hold on the metal, so its binding includes that, and its first barriers aren't those of the whole molecule. Whether a search finds such a form is partly chance, and can make similar precursors' binding differ by over 2 eV. The precursor's carbon has no sink in the model's main runs, so any that stays shuts the face, and limits the growth by assumption. A lack of deposition by the precursor alone, or a window's upper end, is therefore no sign that it's stable. In the other limit, if its carbon can also become graphite with no barrier, which may be too easy, the precursor alone first goes on depositing at 450 °C in rev-vdW-DF2. Only bare C atoms and chains become graphite, so any other fragments can jam the face, and delay that by over 100 K.", "rev-vdW-DF2": 748.0, "r²SCAN+rVV10": 748.0, "optB88-vdW": 748.0, "RPBE": 823.0}, {"member": "NH3 and then H2", "note": "With shared crowding, 798 K. The cycles already deposit from 623 K in rev-vdW-DF2 (solid C), 623 K in optB88-vdW (solid C) and 623 K in RPBE (solid C), and only the favouring of that solid keeps this from counting. How much of it would form wasn't calculated. As the precursor lands, a ligand already lets go of much of its hold on the metal, so its binding includes that, and its first barriers aren't those of the whole molecule. Whether a search finds such a form is partly chance, and can make similar precursors' binding differ by over 2 eV. The precursor's carbon has no sink in the model's main runs, so any that stays shuts the face, and limits the growth by assumption. A lack of deposition by the precursor alone, or a window's upper end, is therefore no sign that it's stable. In the other limit, if its carbon can also become graphite with no barrier, which may be too easy, the precursor alone first goes on depositing at 450 °C in rev-vdW-DF2. Only bare C atoms and chains become graphite, so any other fragments can jam the face, and delay that by over 100 K. Such swings need the model's uniform layer, and may not be real.", "rev-vdW-DF2": 748.0, "r²SCAN+rVV10": 573.0, "optB88-vdW": 748.0, "RPBE": 798.0}, {"member": "O2", "note": "None up to 923 K in RPBE. With shared crowding, none. At 325 °C rev-vdW-DF2 favours solid C after IrCp(CO)2, by 1.13 eV an atom; and IrO2 after O2, by 0.40 eV an atom. The model keeps such atoms on top, for another dose to remove, so a real film may be less pure, or that solid. As the precursor lands, a ligand already lets go of much of its hold on the metal, so its binding includes that, and its first barriers aren't those of the whole molecule. Whether a search finds such a form is partly chance, and can make similar precursors' binding differ by over 2 eV. The precursor's carbon has no sink in the model's main runs, so any that stays shuts the face, and limits the growth by assumption. A lack of deposition by the precursor alone, or a window's upper end, is therefore no sign that it's stable. In the other limit, if its carbon can also become graphite with no barrier, which may be too easy, the precursor alone first goes on depositing at 450 °C in rev-vdW-DF2. Only bare C atoms and chains become graphite, so any other fragments can jam the face, and delay that by over 100 K. IrO2 or IrO3 leaves as fast as its vapour pressure in the model allows at 325 to 650 °C in rev-vdW-DF2; 500 to 650 °C in r²SCAN+rVV10; 325 to 650 °C in optB88-vdW. That rate is an upper bound, and the pressure can be several powers of ten off, so any etching, onset or end of growth there is unsure. Up to 400 °C the film is etched as IrO3 in only some functionals (400 °C in rev-vdW-DF2; 50 to 400 °C in RPBE), so that may be their error. At 50 °C that gas's vapour pressure is about 1e-21 Pa in rev-vdW-DF2, 1e-30 Pa in r²SCAN+rVV10, 1e-22 Pa in optB88-vdW and 1e2 Pa in RPBE.", "rev-vdW-DF2": 548.0, "r²SCAN+rVV10": 573.0, "optB88-vdW": 548.0}, {"member": "O2 and then CH3OH", "note": "None up to 923 K in optB88-vdW and RPBE. With shared crowding, none. The model keeps such atoms on top, for another dose to remove, so a real film may be less pure, or that solid. As the precursor lands, a ligand already lets go of much of its hold on the metal, so its binding includes that, and its first barriers aren't those of the whole molecule. Whether a search finds such a form is partly chance, and can make similar precursors' binding differ by over 2 eV. The precursor's carbon has no sink in the model's main runs, so any that stays shuts the face, and limits the growth by assumption. A lack of deposition by the precursor alone, or a window's upper end, is therefore no sign that it's stable. In the other limit, if its carbon can also become graphite with no barrier, which may be too easy, the precursor alone first goes on depositing at 450 °C in rev-vdW-DF2. Only bare C atoms and chains become graphite, so any other fragments can jam the face, and delay that by over 100 K. IrO2 or IrO3 leaves as fast as its vapour pressure in the model allows at 325 to 650 °C in rev-vdW-DF2; 500 to 650 °C in r²SCAN+rVV10; 350 to 650 °C in optB88-vdW. That rate is an upper bound, and the pressure can be several powers of ten off, so any etching, onset or end of growth there is unsure. Up to 400 °C the film is etched as IrO3 in only some functionals (350 to 400 °C in rev-vdW-DF2; 375 to 400 °C in optB88-vdW; 50 to 400 °C in RPBE), so that may be their error. At 50 °C that gas's vapour pressure is about 1e-21 Pa in rev-vdW-DF2, 1e-30 Pa in r²SCAN+rVV10, 1e-22 Pa in optB88-vdW and 1e2 Pa in RPBE.", "rev-vdW-DF2": 498.0, "r²SCAN+rVV10": 523.0}, {"member": "O2 and then H2", "note": "None up to 923 K in RPBE. With shared crowding, none. The cycles already deposit from 423 K in rev-vdW-DF2 (solid C), and only the favouring of that solid keeps this from counting. How much of it would form wasn't calculated. The model keeps such atoms on top, for another dose to remove, so a real film may be less pure, or that solid. As the precursor lands, a ligand already lets go of much of its hold on the metal, so its binding includes that, and its first barriers aren't those of the whole molecule. Whether a search finds such a form is partly chance, and can make similar precursors' binding differ by over 2 eV. The precursor's carbon has no sink in the model's main runs, so any that stays shuts the face, and limits the growth by assumption. A lack of deposition by the precursor alone, or a window's upper end, is therefore no sign that it's stable. In the other limit, if its carbon can also become graphite with no barrier, which may be too easy, the precursor alone first goes on depositing at 450 °C in rev-vdW-DF2. Only bare C atoms and chains become graphite, so any other fragments can jam the face, and delay that by over 100 K. IrO2 or IrO3 leaves as fast as its vapour pressure in the model allows at 325 to 650 °C in rev-vdW-DF2; 500 to 650 °C in r²SCAN+rVV10; 325 to 650 °C in optB88-vdW. That rate is an upper bound, and the pressure can be several powers of ten off, so any etching, onset or end of growth there is unsure. Up to 400 °C the film is etched as IrO3 in only some functionals (400 °C in rev-vdW-DF2; 50 to 400 °C in RPBE), so that may be their error. At 50 °C that gas's vapour pressure is about 1e-21 Pa in rev-vdW-DF2, 1e-30 Pa in r²SCAN+rVV10, 1e-22 Pa in optB88-vdW and 1e2 Pa in RPBE.", "rev-vdW-DF2": 448.0, "r²SCAN+rVV10": 423.0, "optB88-vdW": 448.0}, {"member": "O2 and then NH3", "note": "None up to 923 K in RPBE. With shared crowding, none. At 300 °C rev-vdW-DF2 favours solid C after IrCp(CO)2, by 1.24 eV an atom; and IrO2 after O2, by 0.42 eV an atom. The model keeps such atoms on top, for another dose to remove, so a real film may be less pure, or that solid. As the precursor lands, a ligand already lets go of much of its hold on the metal, so its binding includes that, and its first barriers aren't those of the whole molecule. Whether a search finds such a form is partly chance, and can make similar precursors' binding differ by over 2 eV. The precursor's carbon has no sink in the model's main runs, so any that stays shuts the face, and limits the growth by assumption. A lack of deposition by the precursor alone, or a window's upper end, is therefore no sign that it's stable. In the other limit, if its carbon can also become graphite with no barrier, which may be too easy, the precursor alone first goes on depositing at 450 °C in rev-vdW-DF2. Only bare C atoms and chains become graphite, so any other fragments can jam the face, and delay that by over 100 K. IrO2 or IrO3 leaves as fast as its vapour pressure in the model allows at 325 to 650 °C in rev-vdW-DF2; 500 to 650 °C in r²SCAN+rVV10; 325 to 650 °C in optB88-vdW. That rate is an upper bound, and the pressure can be several powers of ten off, so any etching, onset or end of growth there is unsure. Up to 400 °C the film is etched as IrO3 in only some functionals (400 °C in rev-vdW-DF2; 50 to 400 °C in RPBE), so that may be their error. At 50 °C that gas's vapour pressure is about 1e-21 Pa in rev-vdW-DF2, 1e-30 Pa in r²SCAN+rVV10, 1e-22 Pa in optB88-vdW and 1e2 Pa in RPBE.", "rev-vdW-DF2": 498.0, "r²SCAN+rVV10": 498.0, "optB88-vdW": 523.0}, {"member": "O3", "note": "None up to 923 K in RPBE. With shared crowding, 673 K. At 350 °C rev-vdW-DF2 favours solid C after IrCp(CO)2, by 1.12 eV an atom; and IrO2 after O3, by 0.95 eV an atom. The model keeps such atoms on top, for another dose to remove, so a real film may be less pure, or that solid. As the precursor lands, a ligand already lets go of much of its hold on the metal, so its binding includes that, and its first barriers aren't those of the whole molecule. Whether a search finds such a form is partly chance, and can make similar precursors' binding differ by over 2 eV. The precursor's carbon has no sink in the model's main runs, so any that stays shuts the face, and limits the growth by assumption. A lack of deposition by the precursor alone, or a window's upper end, is therefore no sign that it's stable. In the other limit, if its carbon can also become graphite with no barrier, which may be too easy, the precursor alone first goes on depositing at 450 °C in rev-vdW-DF2. Only bare C atoms and chains become graphite, so any other fragments can jam the face, and delay that by over 100 K. IrO2 or IrO3 leaves as fast as its vapour pressure in the model allows at 325 to 350 and 425 to 650 °C in rev-vdW-DF2; 500 to 650 °C in r²SCAN+rVV10; 325 to 650 °C in optB88-vdW. That rate is an upper bound, and the pressure can be several powers of ten off, so any etching, onset or end of growth there is unsure. Up to 400 °C the film is etched as IrO3 in only some functionals (50 to 400 °C in RPBE), so that may be their error. At 50 °C that gas's vapour pressure is about 1e-21 Pa in rev-vdW-DF2, 1e-30 Pa in r²SCAN+rVV10, 1e-22 Pa in optB88-vdW and 1e2 Pa in RPBE. Near or below the simulated amounts of O*, DFT's layers rebuild the face or react, so their saturation is unsure, and a real face may go on reacting.", "rev-vdW-DF2": 548.0, "r²SCAN+rVV10": 573.0, "optB88-vdW": 573.0}, {"member": "O3 and then H2", "note": "None up to 923 K in RPBE. Perhaps lower in r²SCAN+rVV10. With shared crowding, 498 K. The model keeps such atoms on top, for another dose to remove, so a real film may be less pure, or that solid. As the precursor lands, a ligand already lets go of much of its hold on the metal, so its binding includes that, and its first barriers aren't those of the whole molecule. Whether a search finds such a form is partly chance, and can make similar precursors' binding differ by over 2 eV. The precursor's carbon has no sink in the model's main runs, so any that stays shuts the face, and limits the growth by assumption. A lack of deposition by the precursor alone, or a window's upper end, is therefore no sign that it's stable. In the other limit, if its carbon can also become graphite with no barrier, which may be too easy, the precursor alone first goes on depositing at 450 °C in rev-vdW-DF2. Only bare C atoms and chains become graphite, so any other fragments can jam the face, and delay that by over 100 K. IrO2 or IrO3 leaves as fast as its vapour pressure in the model allows at 325 to 350 and 425 to 650 °C in rev-vdW-DF2; 500 to 650 °C in r²SCAN+rVV10; 325 to 650 °C in optB88-vdW. That rate is an upper bound, and the pressure can be several powers of ten off, so any etching, onset or end of growth there is unsure. At 150 °C in rev-vdW-DF2; 150 °C in optB88-vdW the cycles don't settle, but swing, and their mean is given. Such swings need the model's uniform layer, and may not be real. Up to 400 °C the film is etched as IrO3 in only some functionals (50 to 400 °C in RPBE), so that may be their error. At 50 °C that gas's vapour pressure is about 1e-21 Pa in rev-vdW-DF2, 1e-30 Pa in r²SCAN+rVV10, 1e-22 Pa in optB88-vdW and 1e2 Pa in RPBE.", "rev-vdW-DF2": 423.0, "r²SCAN+rVV10": 323.0, "optB88-vdW": 423.0}, {"member": "chd", "note": "None up to 923 K in rev-vdW-DF2, r²SCAN+rVV10, optB88-vdW and RPBE. As the precursor lands, a ligand already lets go of much of its hold on the metal, so its binding includes that, and its first barriers aren't those of the whole molecule. Whether a search finds such a form is partly chance, and can make similar precursors' binding differ by over 2 eV. The precursor's carbon has no sink in the model's main runs, so any that stays shuts the face, and limits the growth by assumption. A lack of deposition by the precursor alone, or a window's upper end, is therefore no sign that it's stable. In the other limit, if its carbon can also become graphite with no barrier, which may be too easy, the precursor alone first goes on depositing at 450 °C in rev-vdW-DF2. Only bare C atoms and chains become graphite, so any other fragments can jam the face, and delay that by over 100 K."}], "agreement": {"margin": 25.0, "all methods but RPBE": {"on_each_member's_sign": {"agree": 16, "disagree": 0}, "on_each_pair's_order": {"agree": 65, "disagree": 25, "too_close_to_tell": 27}}, "all methods": {"on_each_member's_sign": {"agree": 16, "disagree": 0}, "on_each_pair's_order": {"agree": 64, "disagree": 25, "too_close_to_tell": 28}}, "optB88-vdW against r²SCAN+rVV10": {"on_each_member's_sign": {"agree": 15, "disagree": 0}, "on_each_pair's_order": {"agree": 55, "disagree": 25, "too_close_to_tell": 25}, "mean_difference": 96.7, "mean_absolute_difference_as_percent_of_the_mean_size": 18.9, "mean_absolute_difference_in_changes_between_members_as_percent_of_their_mean_size": 115.4}, "rev-vdW-DF2 against r²SCAN+rVV10": {"on_each_member's_sign": {"agree": 13, "disagree": 0}, "on_each_pair's_order": {"agree": 64, "disagree": 2, "too_close_to_tell": 12}, "mean_difference": 11.5, "mean_absolute_difference_as_percent_of_the_mean_size": 6.5, "mean_absolute_difference_in_changes_between_members_as_percent_of_their_mean_size": 36.4}, "RPBE against r²SCAN+rVV10": {"on_each_member's_sign": {"agree": 8, "disagree": 0}, "on_each_pair's_order": {"agree": 8, "disagree": 8, "too_close_to_tell": 12}, "mean_difference": 172.0, "mean_absolute_difference_as_percent_of_the_mean_size": 27.9, "mean_absolute_difference_in_changes_between_members_as_percent_of_their_mean_size": 123.1}}}, {"quantity": "the width of the film's window of self-limited growth up to 400 °C, in K (25 for each temperature in it)", "methods_and_checks": ["Our own mean-field simulations of thermal ALD on one face of the film, every 25 °C from 50 to 650 °C, with rate constants from plane-wave DFT: rev-vdW-DF2's structures and vibrations, and each functional's single points. Doses are 10 Pa of the precursor for 2 s and 100 Pa of each co-reactant for 10 s. optB88-vdW is close kin to rev-vdW-DF2, and RPBE has no dispersion, which can give a molecule a false barrier to landing. The model has only the film's own surface and buries free carbon only where a quantity says so, so it can miss the decomposition that ends a real window. It assumes that by-products never return, so that an uphill cycle can run, that a dose of Si or B limits itself, and that just one layer of a compound film can react in a cycle, and mixes freely. It also assumes that H and a co-reactant's own species don't crowd the precursor's, though in DFT's layers they do. Many windows rest on that, so a note gives rev-vdW-DF2's value with shared crowding where it differs. Each cycle has its own list of steps, whose choice can change a carbon-bearing precursor's growth hundreds of times, and decide whether there is any. A full layer can jam, since a step's products need their whole size in it, which can give a false lack of growth. Growth can be very sensitive to those sizes: making one residue 7% smaller cut one cycle's a hundredfold, and giving fragments that differ only in H their own sizes, in place of one, moved some onsets by over 200 K, in several functionals alike. Growth counts as the film's where it's near its composition, the precursor doesn't go on depositing with its residues, and no one foreign solid stays favoured, with over one atom a nm² of its foreign elements on the face, through all the doses (in unlimited growth, the precursor's) of the last cycle, or of most of the last ones where they swing. One usually is after some dose, so a real film may be impure. Growth doesn't count as self-limited where a longer dose of the precursor, or of a co-reactant with Al or Zn, was found to raise the deposit steeply, to several layers. All four functionals put every checked deposition from a halide, a carbonyl or RuO4 too far uphill, by about half of its enthalpy's mean size, so a lack of growth, or etching, may be false even where they agree. This model missed our pass mark against published processes (70% of each outcome right, and temperatures within 50 K, better than guessing their median and 75% in order). So did an earlier version, whose cases guided its changes. It ran at its own doses, on flat faces, and is fitted to no case, but wasn't built blind to any. Growth counted, self-limited or not, at any temperature that the paper tried, unless one foreign solid stayed favoured. The figures are rev-vdW-DF2's. Its new cases are too few for a pass. Of 6 processes that grew the metal, it grew it in 3, but all of those are just old cases with one more dose. In 6 that grew an oxide or a nitride, it grew no metal, but nothing else either. For 7 precursors, its temperatures of decomposition were a mean 219 K from the published ones (42% of the absolute temperature; +162 K with its sign), or 120 K (23%; +40 K) if their carbon can become graphite, against 85 K for guessing their median. Many of the published ones are only upper bounds, and one is disputed. On the old cases, which are no test of the changes, it grew the metal in 19 of the 24 that did (RPBE in 4, and rev-vdW-DF2 in 2 if every adsorbate crowds every other), and wrongly in 3 of the 11 that didn't. It was off by 78 K (16%; +58 K) in 18 lowest reported temperatures of growth, against 47 K for guessing, and by 267 K (50%; +255 K) in 8 of decomposition, or 126 K (24%; +37 K) with graphite, against 86 K. Temperatures outside 50 to 650 °C count as those ends, and without graphite 9 of the 15 precursors didn't decompose below 650 °C. Most of the processes that grew the metal burn the ligands of Ru, Rh or Ir, and none confirms the model's growth from a chloride, or of a silicide or an aluminide. The model also missed our pass mark on published processes for Co, Cu, Ni, Pt, W and four nitrides, with no silicide or aluminide among them. They were listed beforehand, but the model was then changed after runs on closely related cycles, and a few weren't calculated. In rev-vdW-DF2 it grew the metal in 13 of 15 that did (7 if every adsorbate crowds every other, and 4 in RPBE), though two of those were only a Cu precursor's own decomposition. The count stayed at 13 until more of nitrogen's steps were added, which made it 14, but that came after these results had been seen, so the gain is no test. It grew the metal in just 2 of 12 more that had been set aside as poorer tests. It grew a conducting nitride in 2 of 10 that did, and only from 450 °C. Of 28 that gave an oxide, another nitride or nothing, it wrongly grew the conductor in 11 (4 with that crowding), and nothing in 14. With O₂ or O₃ as the only co-reactant, all 12 processes of Co, Cu, Ni and W really gave oxides, but it gave the metal in 7. It was off by a mean 122 K (23% of the absolute temperature; +89 K with its sign) in 11 lowest reported temperatures of growth, most of all on the nitrides, against 79 K for guessing their median. In 11 temperatures of decomposition, many only bounds and none on Cu or Ni, it was off by 264 K (51%; +264 K), or 135 K (26%; +84 K) with graphite, against 66 K. Those figures count as 650 °C the 2 that didn't grow below that, and the 7 that didn't decompose (1 with graphite)."], "members": [{"member": "(CH3)2NNH2", "note": "As the precursor lands, a ligand already lets go of much of its hold on the metal, so its binding includes that, and its first barriers aren't those of the whole molecule. Whether a search finds such a form is partly chance, and can make similar precursors' binding differ by over 2 eV. The precursor's carbon has no sink in the model's main runs, so any that stays shuts the face, and limits the growth by assumption. A lack of deposition by the precursor alone, or a window's upper end, is therefore no sign that it's stable. In the other limit, if its carbon can also become graphite with no barrier, which may be too easy, the precursor alone first goes on depositing at 450 °C in rev-vdW-DF2. Only bare C atoms and chains become graphite, so any other fragments can jam the face, and delay that by over 100 K. ", "rev-vdW-DF2": 0.0, "r²SCAN+rVV10": 0.0, "optB88-vdW": 0.0, "RPBE": 25.0}, {"member": "(CH3)3CNH2", "note": "As the precursor lands, a ligand already lets go of much of its hold on the metal, so its binding includes that, and its first barriers aren't those of the whole molecule. Whether a search finds such a form is partly chance, and can make similar precursors' binding differ by over 2 eV. The precursor's carbon has no sink in the model's main runs, so any that stays shuts the face, and limits the growth by assumption. A lack of deposition by the precursor alone, or a window's upper end, is therefore no sign that it's stable. In the other limit, if its carbon can also become graphite with no barrier, which may be too easy, the precursor alone first goes on depositing at 450 °C in rev-vdW-DF2. Only bare C atoms and chains become graphite, so any other fragments can jam the face, and delay that by over 100 K.", "rev-vdW-DF2": 0.0, "r²SCAN+rVV10": 0.0, "optB88-vdW": 0.0, "RPBE": 0.0}, {"member": "CH3CH(CH3)OH", "note": "As the precursor lands, a ligand already lets go of much of its hold on the metal, so its binding includes that, and its first barriers aren't those of the whole molecule. Whether a search finds such a form is partly chance, and can make similar precursors' binding differ by over 2 eV. The precursor's carbon has no sink in the model's main runs, so any that stays shuts the face, and limits the growth by assumption. A lack of deposition by the precursor alone, or a window's upper end, is therefore no sign that it's stable. In the other limit, if its carbon can also become graphite with no barrier, which may be too easy, the precursor alone first goes on depositing at 450 °C in rev-vdW-DF2. Only bare C atoms and chains become graphite, so any other fragments can jam the face, and delay that by over 100 K.", "rev-vdW-DF2": 0.0, "r²SCAN+rVV10": 0.0, "optB88-vdW": 0.0, "RPBE": 0.0}, {"member": "CH3CH2I and then H2", "note": "As the precursor lands, a ligand already lets go of much of its hold on the metal, so its binding includes that, and its first barriers aren't those of the whole molecule. Whether a search finds such a form is partly chance, and can make similar precursors' binding differ by over 2 eV. The precursor's carbon has no sink in the model's main runs, so any that stays shuts the face, and limits the growth by assumption. A lack of deposition by the precursor alone, or a window's upper end, is therefore no sign that it's stable. In the other limit, if its carbon can also become graphite with no barrier, which may be too easy, the precursor alone first goes on depositing at 450 °C in rev-vdW-DF2. Only bare C atoms and chains become graphite, so any other fragments can jam the face, and delay that by over 100 K. Such swings need the model's uniform layer, and may not be real.", "rev-vdW-DF2": 0.0, "r²SCAN+rVV10": 125.0, "optB88-vdW": 0.0, "RPBE": 0.0}, {"member": "CH3CH2OH", "note": "As the precursor lands, a ligand already lets go of much of its hold on the metal, so its binding includes that, and its first barriers aren't those of the whole molecule. Whether a search finds such a form is partly chance, and can make similar precursors' binding differ by over 2 eV. The precursor's carbon has no sink in the model's main runs, so any that stays shuts the face, and limits the growth by assumption. A lack of deposition by the precursor alone, or a window's upper end, is therefore no sign that it's stable. In the other limit, if its carbon can also become graphite with no barrier, which may be too easy, the precursor alone first goes on depositing at 450 °C in rev-vdW-DF2. Only bare C atoms and chains become graphite, so any other fragments can jam the face, and delay that by over 100 K.", "rev-vdW-DF2": 0.0, "r²SCAN+rVV10": 0.0, "optB88-vdW": 0.0, "RPBE": 0.0}, {"member": "CH3OH", "note": "As the precursor lands, a ligand already lets go of much of its hold on the metal, so its binding includes that, and its first barriers aren't those of the whole molecule. Whether a search finds such a form is partly chance, and can make similar precursors' binding differ by over 2 eV. The precursor's carbon has no sink in the model's main runs, so any that stays shuts the face, and limits the growth by assumption. A lack of deposition by the precursor alone, or a window's upper end, is therefore no sign that it's stable. In the other limit, if its carbon can also become graphite with no barrier, which may be too easy, the precursor alone first goes on depositing at 450 °C in rev-vdW-DF2. Only bare C atoms and chains become graphite, so any other fragments can jam the face, and delay that by over 100 K.", "rev-vdW-DF2": 0.0, "r²SCAN+rVV10": 0.0, "optB88-vdW": 0.0, "RPBE": 0.0}, {"member": "H2", "note": "As the precursor lands, a ligand already lets go of much of its hold on the metal, so its binding includes that, and its first barriers aren't those of the whole molecule. Whether a search finds such a form is partly chance, and can make similar precursors' binding differ by over 2 eV. The precursor's carbon has no sink in the model's main runs, so any that stays shuts the face, and limits the growth by assumption. A lack of deposition by the precursor alone, or a window's upper end, is therefore no sign that it's stable. In the other limit, if its carbon can also become graphite with no barrier, which may be too easy, the precursor alone first goes on depositing at 450 °C in rev-vdW-DF2. Only bare C atoms and chains become graphite, so any other fragments can jam the face, and delay that by over 100 K. Such swings need the model's uniform layer, and may not be real.", "rev-vdW-DF2": 0.0, "r²SCAN+rVV10": 150.0, "optB88-vdW": 0.0, "RPBE": 0.0}, {"member": "H2O", "note": "As the precursor lands, a ligand already lets go of much of its hold on the metal, so its binding includes that, and its first barriers aren't those of the whole molecule. Whether a search finds such a form is partly chance, and can make similar precursors' binding differ by over 2 eV. The precursor's carbon has no sink in the model's main runs, so any that stays shuts the face, and limits the growth by assumption. A lack of deposition by the precursor alone, or a window's upper end, is therefore no sign that it's stable. In the other limit, if its carbon can also become graphite with no barrier, which may be too easy, the precursor alone first goes on depositing at 450 °C in rev-vdW-DF2. Only bare C atoms and chains become graphite, so any other fragments can jam the face, and delay that by over 100 K.", "rev-vdW-DF2": 0.0, "r²SCAN+rVV10": 0.0, "optB88-vdW": 0.0, "RPBE": 0.0}, {"member": "H2O2", "note": "With shared crowding, 0 K. At 325 °C rev-vdW-DF2 favours solid C after IrCp(CO)2, by 1.13 eV an atom; and IrO2 after H2O2, by 0.42 eV an atom. The model keeps such atoms on top, for another dose to remove, so a real film may be less pure, or that solid. As the precursor lands, a ligand already lets go of much of its hold on the metal, so its binding includes that, and its first barriers aren't those of the whole molecule. Whether a search finds such a form is partly chance, and can make similar precursors' binding differ by over 2 eV. The precursor's carbon has no sink in the model's main runs, so any that stays shuts the face, and limits the growth by assumption. A lack of deposition by the precursor alone, or a window's upper end, is therefore no sign that it's stable. In the other limit, if its carbon can also become graphite with no barrier, which may be too easy, the precursor alone first goes on depositing at 450 °C in rev-vdW-DF2. Only bare C atoms and chains become graphite, so any other fragments can jam the face, and delay that by over 100 K. IrO2 or IrO3 leaves as fast as its vapour pressure in the model allows at 325 to 600 and 650 °C in rev-vdW-DF2; 500 to 650 °C in r²SCAN+rVV10; 325 to 650 °C in optB88-vdW. That rate is an upper bound, and the pressure can be several powers of ten off, so any etching, onset or end of growth there is unsure. Up to 400 °C the film is etched as IrO3 in only some functionals (400 °C in rev-vdW-DF2; 100 to 400 °C in RPBE), so that may be their error. At 100 °C that gas's vapour pressure is about 1e-16 Pa in rev-vdW-DF2, 1e-25 Pa in r²SCAN+rVV10, 1e-17 Pa in optB88-vdW and 1e3 Pa in RPBE.", "rev-vdW-DF2": 125.0, "r²SCAN+rVV10": 125.0, "optB88-vdW": 125.0, "RPBE": 0.0}, {"member": "HCHO", "note": "As the precursor lands, a ligand already lets go of much of its hold on the metal, so its binding includes that, and its first barriers aren't those of the whole molecule. Whether a search finds such a form is partly chance, and can make similar precursors' binding differ by over 2 eV. The precursor's carbon has no sink in the model's main runs, so any that stays shuts the face, and limits the growth by assumption. A lack of deposition by the precursor alone, or a window's upper end, is therefore no sign that it's stable. In the other limit, if its carbon can also become graphite with no barrier, which may be too easy, the precursor alone first goes on depositing at 450 °C in rev-vdW-DF2. Only bare C atoms and chains become graphite, so any other fragments can jam the face, and delay that by over 100 K.", "rev-vdW-DF2": 0.0, "r²SCAN+rVV10": 0.0, "optB88-vdW": 0.0, "RPBE": 0.0}, {"member": "HCOOH", "note": "As the precursor lands, a ligand already lets go of much of its hold on the metal, so its binding includes that, and its first barriers aren't those of the whole molecule. Whether a search finds such a form is partly chance, and can make similar precursors' binding differ by over 2 eV. The precursor's carbon has no sink in the model's main runs, so any that stays shuts the face, and limits the growth by assumption. A lack of deposition by the precursor alone, or a window's upper end, is therefore no sign that it's stable. In the other limit, if its carbon can also become graphite with no barrier, which may be too easy, the precursor alone first goes on depositing at 450 °C in rev-vdW-DF2. Only bare C atoms and chains become graphite, so any other fragments can jam the face, and delay that by over 100 K. At 525 °C in rev-vdW-DF2 the cycles don't settle, but swing, and their mean is given. Such swings need the model's uniform layer, and may not be real.", "rev-vdW-DF2": 0.0, "r²SCAN+rVV10": 0.0, "optB88-vdW": 0.0, "RPBE": 0.0}, {"member": "HI and then H2", "note": "As the precursor lands, a ligand already lets go of much of its hold on the metal, so its binding includes that, and its first barriers aren't those of the whole molecule. Whether a search finds such a form is partly chance, and can make similar precursors' binding differ by over 2 eV. The precursor's carbon has no sink in the model's main runs, so any that stays shuts the face, and limits the growth by assumption. A lack of deposition by the precursor alone, or a window's upper end, is therefore no sign that it's stable. In the other limit, if its carbon can also become graphite with no barrier, which may be too easy, the precursor alone first goes on depositing at 450 °C in rev-vdW-DF2. Only bare C atoms and chains become graphite, so any other fragments can jam the face, and delay that by over 100 K. Such swings need the model's uniform layer, and may not be real.", "rev-vdW-DF2": 0.0, "r²SCAN+rVV10": 150.0, "optB88-vdW": 0.0, "RPBE": 0.0}, {"member": "N2H4", "note": "As the precursor lands, a ligand already lets go of much of its hold on the metal, so its binding includes that, and its first barriers aren't those of the whole molecule. Whether a search finds such a form is partly chance, and can make similar precursors' binding differ by over 2 eV. The precursor's carbon has no sink in the model's main runs, so any that stays shuts the face, and limits the growth by assumption. A lack of deposition by the precursor alone, or a window's upper end, is therefore no sign that it's stable. In the other limit, if its carbon can also become graphite with no barrier, which may be too easy, the precursor alone first goes on depositing at 450 °C in rev-vdW-DF2. Only bare C atoms and chains become graphite, so any other fragments can jam the face, and delay that by over 100 K. Near or below the simulated amounts of NH*, DFT's layers rebuild the face or react, so their saturation is unsure, and a real face may go on reacting.", "rev-vdW-DF2": 0.0, "r²SCAN+rVV10": 25.0, "optB88-vdW": 0.0, "RPBE": 25.0}, {"member": "N2O", "note": "With shared crowding, 0 K. At 375 °C rev-vdW-DF2 favours solid C after IrCp(CO)2, by 1.12 eV an atom; and IrO2 after N2O, by 0.14 eV an atom. The model keeps such atoms on top, for another dose to remove, so a real film may be less pure, or that solid. As the precursor lands, a ligand already lets go of much of its hold on the metal, so its binding includes that, and its first barriers aren't those of the whole molecule. Whether a search finds such a form is partly chance, and can make similar precursors' binding differ by over 2 eV. The precursor's carbon has no sink in the model's main runs, so any that stays shuts the face, and limits the growth by assumption. A lack of deposition by the precursor alone, or a window's upper end, is therefore no sign that it's stable. In the other limit, if its carbon can also become graphite with no barrier, which may be too easy, the precursor alone first goes on depositing at 450 °C in rev-vdW-DF2. Only bare C atoms and chains become graphite, so any other fragments can jam the face, and delay that by over 100 K. IrO3 leaves as fast as its vapour pressure in the model allows at 350 to 400 °C in rev-vdW-DF2; 500 to 625 °C in r²SCAN+rVV10; 350 to 475 °C in optB88-vdW. That rate is an upper bound, and the pressure can be several powers of ten off, so any etching, onset or end of growth there is unsure.", "rev-vdW-DF2": 100.0, "r²SCAN+rVV10": 75.0, "optB88-vdW": 100.0, "RPBE": 25.0}, {"member": "NH3", "note": "As the precursor lands, a ligand already lets go of much of its hold on the metal, so its binding includes that, and its first barriers aren't those of the whole molecule. Whether a search finds such a form is partly chance, and can make similar precursors' binding differ by over 2 eV. The precursor's carbon has no sink in the model's main runs, so any that stays shuts the face, and limits the growth by assumption. A lack of deposition by the precursor alone, or a window's upper end, is therefore no sign that it's stable. In the other limit, if its carbon can also become graphite with no barrier, which may be too easy, the precursor alone first goes on depositing at 450 °C in rev-vdW-DF2. Only bare C atoms and chains become graphite, so any other fragments can jam the face, and delay that by over 100 K.", "rev-vdW-DF2": 0.0, "r²SCAN+rVV10": 0.0, "optB88-vdW": 0.0, "RPBE": 0.0}, {"member": "NH3 and then H2", "note": "As the precursor lands, a ligand already lets go of much of its hold on the metal, so its binding includes that, and its first barriers aren't those of the whole molecule. Whether a search finds such a form is partly chance, and can make similar precursors' binding differ by over 2 eV. The precursor's carbon has no sink in the model's main runs, so any that stays shuts the face, and limits the growth by assumption. A lack of deposition by the precursor alone, or a window's upper end, is therefore no sign that it's stable. In the other limit, if its carbon can also become graphite with no barrier, which may be too easy, the precursor alone first goes on depositing at 450 °C in rev-vdW-DF2. Only bare C atoms and chains become graphite, so any other fragments can jam the face, and delay that by over 100 K. Such swings need the model's uniform layer, and may not be real.", "rev-vdW-DF2": 0.0, "r²SCAN+rVV10": 125.0, "optB88-vdW": 0.0, "RPBE": 0.0}, {"member": "O2", "note": "With shared crowding, 0 K. At 325 °C rev-vdW-DF2 favours solid C after IrCp(CO)2, by 1.13 eV an atom; and IrO2 after O2, by 0.40 eV an atom. The model keeps such atoms on top, for another dose to remove, so a real film may be less pure, or that solid. As the precursor lands, a ligand already lets go of much of its hold on the metal, so its binding includes that, and its first barriers aren't those of the whole molecule. Whether a search finds such a form is partly chance, and can make similar precursors' binding differ by over 2 eV. The precursor's carbon has no sink in the model's main runs, so any that stays shuts the face, and limits the growth by assumption. A lack of deposition by the precursor alone, or a window's upper end, is therefore no sign that it's stable. In the other limit, if its carbon can also become graphite with no barrier, which may be too easy, the precursor alone first goes on depositing at 450 °C in rev-vdW-DF2. Only bare C atoms and chains become graphite, so any other fragments can jam the face, and delay that by over 100 K. IrO2 or IrO3 leaves as fast as its vapour pressure in the model allows at 325 to 650 °C in rev-vdW-DF2; 500 to 650 °C in r²SCAN+rVV10; 325 to 650 °C in optB88-vdW. That rate is an upper bound, and the pressure can be several powers of ten off, so any etching, onset or end of growth there is unsure. Up to 400 °C the film is etched as IrO3 in only some functionals (400 °C in rev-vdW-DF2; 50 to 400 °C in RPBE), so that may be their error. At 50 °C that gas's vapour pressure is about 1e-21 Pa in rev-vdW-DF2, 1e-30 Pa in r²SCAN+rVV10, 1e-22 Pa in optB88-vdW and 1e2 Pa in RPBE.", "rev-vdW-DF2": 125.0, "r²SCAN+rVV10": 125.0, "optB88-vdW": 150.0, "RPBE": 0.0}, {"member": "O2 and then CH3OH", "note": "With shared crowding, 0 K. The model keeps such atoms on top, for another dose to remove, so a real film may be less pure, or that solid. As the precursor lands, a ligand already lets go of much of its hold on the metal, so its binding includes that, and its first barriers aren't those of the whole molecule. Whether a search finds such a form is partly chance, and can make similar precursors' binding differ by over 2 eV. The precursor's carbon has no sink in the model's main runs, so any that stays shuts the face, and limits the growth by assumption. A lack of deposition by the precursor alone, or a window's upper end, is therefore no sign that it's stable. In the other limit, if its carbon can also become graphite with no barrier, which may be too easy, the precursor alone first goes on depositing at 450 °C in rev-vdW-DF2. Only bare C atoms and chains become graphite, so any other fragments can jam the face, and delay that by over 100 K. IrO2 or IrO3 leaves as fast as its vapour pressure in the model allows at 325 to 650 °C in rev-vdW-DF2; 500 to 650 °C in r²SCAN+rVV10; 350 to 650 °C in optB88-vdW. That rate is an upper bound, and the pressure can be several powers of ten off, so any etching, onset or end of growth there is unsure. Up to 400 °C the film is etched as IrO3 in only some functionals (350 to 400 °C in rev-vdW-DF2; 375 to 400 °C in optB88-vdW; 50 to 400 °C in RPBE), so that may be their error. At 50 °C that gas's vapour pressure is about 1e-21 Pa in rev-vdW-DF2, 1e-30 Pa in r²SCAN+rVV10, 1e-22 Pa in optB88-vdW and 1e2 Pa in RPBE.", "rev-vdW-DF2": 125.0, "r²SCAN+rVV10": 150.0, "optB88-vdW": 0.0, "RPBE": 0.0}, {"member": "O2 and then H2", "note": "With shared crowding, 0 K. The model keeps such atoms on top, for another dose to remove, so a real film may be less pure, or that solid. As the precursor lands, a ligand already lets go of much of its hold on the metal, so its binding includes that, and its first barriers aren't those of the whole molecule. Whether a search finds such a form is partly chance, and can make similar precursors' binding differ by over 2 eV. The precursor's carbon has no sink in the model's main runs, so any that stays shuts the face, and limits the growth by assumption. A lack of deposition by the precursor alone, or a window's upper end, is therefore no sign that it's stable. In the other limit, if its carbon can also become graphite with no barrier, which may be too easy, the precursor alone first goes on depositing at 450 °C in rev-vdW-DF2. Only bare C atoms and chains become graphite, so any other fragments can jam the face, and delay that by over 100 K. IrO2 or IrO3 leaves as fast as its vapour pressure in the model allows at 325 to 650 °C in rev-vdW-DF2; 500 to 650 °C in r²SCAN+rVV10; 325 to 650 °C in optB88-vdW. That rate is an upper bound, and the pressure can be several powers of ten off, so any etching, onset or end of growth there is unsure. Up to 400 °C the film is etched as IrO3 in only some functionals (400 °C in rev-vdW-DF2; 50 to 400 °C in RPBE), so that may be their error. At 50 °C that gas's vapour pressure is about 1e-21 Pa in rev-vdW-DF2, 1e-30 Pa in r²SCAN+rVV10, 1e-22 Pa in optB88-vdW and 1e2 Pa in RPBE.", "rev-vdW-DF2": 225.0, "RPBE": 0.0}, {"member": "O2 and then NH3", "note": "With shared crowding, 0 K. At 300 °C rev-vdW-DF2 favours solid C after IrCp(CO)2, by 1.24 eV an atom; and IrO2 after O2, by 0.42 eV an atom. The model keeps such atoms on top, for another dose to remove, so a real film may be less pure, or that solid. As the precursor lands, a ligand already lets go of much of its hold on the metal, so its binding includes that, and its first barriers aren't those of the whole molecule. Whether a search finds such a form is partly chance, and can make similar precursors' binding differ by over 2 eV. The precursor's carbon has no sink in the model's main runs, so any that stays shuts the face, and limits the growth by assumption. A lack of deposition by the precursor alone, or a window's upper end, is therefore no sign that it's stable. In the other limit, if its carbon can also become graphite with no barrier, which may be too easy, the precursor alone first goes on depositing at 450 °C in rev-vdW-DF2. Only bare C atoms and chains become graphite, so any other fragments can jam the face, and delay that by over 100 K. IrO2 or IrO3 leaves as fast as its vapour pressure in the model allows at 325 to 650 °C in rev-vdW-DF2; 500 to 650 °C in r²SCAN+rVV10; 325 to 650 °C in optB88-vdW. That rate is an upper bound, and the pressure can be several powers of ten off, so any etching, onset or end of growth there is unsure. Up to 400 °C the film is etched as IrO3 in only some functionals (400 °C in rev-vdW-DF2; 50 to 400 °C in RPBE), so that may be their error. At 50 °C that gas's vapour pressure is about 1e-21 Pa in rev-vdW-DF2, 1e-30 Pa in r²SCAN+rVV10, 1e-22 Pa in optB88-vdW and 1e2 Pa in RPBE.", "rev-vdW-DF2": 175.0, "r²SCAN+rVV10": 200.0, "optB88-vdW": 175.0, "RPBE": 0.0}, {"member": "O3", "note": "With shared crowding, 25 K. At 350 °C rev-vdW-DF2 favours solid C after IrCp(CO)2, by 1.12 eV an atom; and IrO2 after O3, by 0.95 eV an atom. The model keeps such atoms on top, for another dose to remove, so a real film may be less pure, or that solid. As the precursor lands, a ligand already lets go of much of its hold on the metal, so its binding includes that, and its first barriers aren't those of the whole molecule. Whether a search finds such a form is partly chance, and can make similar precursors' binding differ by over 2 eV. The precursor's carbon has no sink in the model's main runs, so any that stays shuts the face, and limits the growth by assumption. A lack of deposition by the precursor alone, or a window's upper end, is therefore no sign that it's stable. In the other limit, if its carbon can also become graphite with no barrier, which may be too easy, the precursor alone first goes on depositing at 450 °C in rev-vdW-DF2. Only bare C atoms and chains become graphite, so any other fragments can jam the face, and delay that by over 100 K. IrO2 or IrO3 leaves as fast as its vapour pressure in the model allows at 325 to 350 and 425 to 650 °C in rev-vdW-DF2; 500 to 650 °C in r²SCAN+rVV10; 325 to 650 °C in optB88-vdW. That rate is an upper bound, and the pressure can be several powers of ten off, so any etching, onset or end of growth there is unsure. Up to 400 °C the film is etched as IrO3 in only some functionals (50 to 400 °C in RPBE), so that may be their error. At 50 °C that gas's vapour pressure is about 1e-21 Pa in rev-vdW-DF2, 1e-30 Pa in r²SCAN+rVV10, 1e-22 Pa in optB88-vdW and 1e2 Pa in RPBE. Near or below the simulated amounts of O*, DFT's layers rebuild the face or react, so their saturation is unsure, and a real face may go on reacting.", "rev-vdW-DF2": 150.0, "r²SCAN+rVV10": 125.0, "optB88-vdW": 125.0, "RPBE": 0.0}, {"member": "O3 and then H2", "note": "With shared crowding, 200 K. The model keeps such atoms on top, for another dose to remove, so a real film may be less pure, or that solid. As the precursor lands, a ligand already lets go of much of its hold on the metal, so its binding includes that, and its first barriers aren't those of the whole molecule. Whether a search finds such a form is partly chance, and can make similar precursors' binding differ by over 2 eV. The precursor's carbon has no sink in the model's main runs, so any that stays shuts the face, and limits the growth by assumption. A lack of deposition by the precursor alone, or a window's upper end, is therefore no sign that it's stable. In the other limit, if its carbon can also become graphite with no barrier, which may be too easy, the precursor alone first goes on depositing at 450 °C in rev-vdW-DF2. Only bare C atoms and chains become graphite, so any other fragments can jam the face, and delay that by over 100 K. IrO2 or IrO3 leaves as fast as its vapour pressure in the model allows at 325 to 350 and 425 to 650 °C in rev-vdW-DF2; 500 to 650 °C in r²SCAN+rVV10; 325 to 650 °C in optB88-vdW. That rate is an upper bound, and the pressure can be several powers of ten off, so any etching, onset or end of growth there is unsure. At 150 °C in rev-vdW-DF2; 150 °C in optB88-vdW the cycles don't settle, but swing, and their mean is given. Such swings need the model's uniform layer, and may not be real. Up to 400 °C the film is etched as IrO3 in only some functionals (50 to 400 °C in RPBE), so that may be their error. At 50 °C that gas's vapour pressure is about 1e-21 Pa in rev-vdW-DF2, 1e-30 Pa in r²SCAN+rVV10, 1e-22 Pa in optB88-vdW and 1e2 Pa in RPBE.", "r²SCAN+rVV10": 375.0, "RPBE": 0.0}, {"member": "chd", "note": "As the precursor lands, a ligand already lets go of much of its hold on the metal, so its binding includes that, and its first barriers aren't those of the whole molecule. Whether a search finds such a form is partly chance, and can make similar precursors' binding differ by over 2 eV. The precursor's carbon has no sink in the model's main runs, so any that stays shuts the face, and limits the growth by assumption. A lack of deposition by the precursor alone, or a window's upper end, is therefore no sign that it's stable. In the other limit, if its carbon can also become graphite with no barrier, which may be too easy, the precursor alone first goes on depositing at 450 °C in rev-vdW-DF2. Only bare C atoms and chains become graphite, so any other fragments can jam the face, and delay that by over 100 K.", "rev-vdW-DF2": 0.0, "r²SCAN+rVV10": 0.0, "optB88-vdW": 0.0, "RPBE": 0.0}]}]}